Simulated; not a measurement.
{"formula": "Al4SnSe7", "space_group": "Pc", "property": "Bader charges", "method": {"name": "r²SCAN+rVV10, with Bader's analysis of the density", "program": "our DFT code", "known_error": "In our tests on over 100 crystals, our DFT code's and VASP's mean charges of an element differed by 0.01 e in the median, and by about 0.3 e at most, in perchlorates, where our DFT code's match a calculation with all the electrons."}, "notes": ["Sites are numbered by element in the order of the structure's list, and are given only where an element's atoms differ by 0.05 e or more.", "A Bader charge is not an oxidation state: in a salt it's usually smaller, and in an alloy it also counts how the atoms share the space.", "Our own script averages the atoms' charges, and gives any maximum of the density on a bond between two like atoms of a non-metal or metalloid to those atoms.", "The values leave out spin–orbit coupling.", "The remaining notes are on the crystal's structure and ground state.", "The gap in r²SCAN+rVV10 is typically 20 to 30% too narrow, by our tests."], "structure": {"cell": {"a": 7.597, "b": 6.685, "c": 13.022, "beta": 106.45}, "sites": [["Al", "2a", 0, 0.0598, 0], ["Al", "2a", 0.2489, 0.4235, 0.5067], ["Al", "2a", 0.3708, 0.2467, 0.2404], ["Al", "2a", 0.5041, 0.0722, 0.0025], ["Sn", "2a", 0.8457, 0.3657, 0.1917], ["Se", "2a", 0.0914, 0.0582, 0.1922], ["Se", "2a", 0.2144, 0.2437, 0.9266], ["Se", "2a", 0.3669, 0.4165, 0.693], ["Se", "2a", 0.4807, 0.2654, 0.4364], ["Se", "2a", 0.6058, 0.053, 0.1946], ["Se", "2a", 0.7304, 0.2618, 0.9534], ["Se", "2a", 0.958, 0.2732, 0.4354]], "relaxed_in": "r²SCAN+rVV10", "starting_structure": "a guess, made by putting other elements into another crystal's structure, and relaxing or resizing it with learned potentials"}, "values": {"mean_charges_e": {"Al": 2.22, "Sn": 0.95, "Se": -1.4}, "charges_of_unlike_sites_e": {"Se1": -1.32, "Se2": -1.51, "Se3": -1.44, "Se4": -1.51, "Se5": -1.3, "Se6": -1.36, "Se7": -1.4}, "mean_basin_volumes_Å3": {"Al": 6.2, "Sn": 32.1, "Se": 37.1}}, "ground_state": {"method": "r²SCAN+rVV10", "program": "our DFT code", "energy_above_hull_meV_per_atom": 0, "magnetic_order": "none"}, "run_times": {"this_property": ["Our DFT code, r²SCAN+rVV10 single point with Bader charges (24 atoms, 72 k-points): 41 s on 16 vCPUs (AMD EPYC)."]}}